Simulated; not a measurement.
{"series": "Local modes of N_O–Ti_In in bixbyite In₂O₃, by charge", "what_changes": "the charge", "about": "These values are gathered from the members' own records, and the series may have further members that aren't given here. A pair of members is compared in the methods that have both. The methods disagree on it if two put it in opposite orders, each by more than any stated margin, and it's otherwise too close to tell if one is within that margin. Signs are counted likewise. A percentage is null where the mean size is within the margin. Agreement between methods doesn't show that they're right.", "quantities": [{"quantity": "the harmonic wavenumber of the highest local vibrational mode of the defect's light atoms and their neighbours, in cm⁻¹", "methods_and_checks": ["Plane-wave PAW DFT in VASP, by finite displacements, in cells of 64 to 224 sites. Each method relaxes the defect itself, on one fixed lattice. A mode counts as local only outside the host's phonon bands, so a defect with none may still vibrate faster than one whose mode lies in a gap between them. Another method's value is for the mode that is highest in r²SCAN, though it may not be that method's own highest. It's r²SCAN's value times their ratio, which may be from a smaller cell or fewer k-points. A small v is a vacancy. For modes of heavier atoms, r²SCAN passed a check against 45 measured lines in semiconductors, with none in an oxide. It found no mode for one. Its harmonic values of the rest were 2.0% off on average and 9% at worst, and its changes between defects in one host were 8% off, with the right sign in 269 of the 270 that were over 3%. HSE06 was about 2% off, and PBEsol and RPBE 3 to 4% too low."], "members": [{"member": "0", "note": "In r²SCAN it lies 22% above the host's phonon bands. The light atom with the largest share is N (76%), which is nearest to Ti at 1.85 Å and In at 2.22 Å. Its form may be metastable in r²SCAN.", "r²SCAN": 769.0, "HSE06": 781.0, "PBEsol": 741.0, "RPBE": 762.0}, {"member": "+2", "note": "In r²SCAN it lies 27% above the host's phonon bands. The light atom with the largest share is N (55%), which is nearest to O at 1.51 Å and Ti at 1.92 Å.", "r²SCAN": 800.0, "HSE06": 869.0, "PBEsol": 819.0, "RPBE": 796.0}, {"member": "+3", "note": "In r²SCAN it lies 70% above the host's phonon bands. The light atom with the largest share is N (53%), which is nearest to O at 1.36 Å and Ti at 1.98 Å.", "r²SCAN": 1068.0, "HSE06": 1166.0, "PBEsol": 1080.0, "RPBE": 1045.0}], "agreement": {"margin": 10.0, "all methods": {"on_each_member's_sign": {"agree": 3, "disagree": 0}, "on_each_pair's_order": {"agree": 3, "disagree": 0}}, "HSE06 against r²SCAN": {"on_each_member's_sign": {"agree": 3, "disagree": 0}, "on_each_pair's_order": {"agree": 3, "disagree": 0}, "mean_difference": 59.7, "mean_absolute_difference_as_percent_of_the_mean_size": 6.8, "mean_absolute_difference_in_changes_between_members_as_percent_of_their_mean_size": 28.8}, "PBEsol against r²SCAN": {"on_each_member's_sign": {"agree": 3, "disagree": 0}, "on_each_pair's_order": {"agree": 3, "disagree": 0}, "mean_difference": 1.0, "mean_absolute_difference_as_percent_of_the_mean_size": 2.2, "mean_absolute_difference_in_changes_between_members_as_percent_of_their_mean_size": 15.7}, "RPBE against r²SCAN": {"on_each_member's_sign": {"agree": 3, "disagree": 0}, "on_each_pair's_order": {"agree": 3, "disagree": 0}, "mean_difference": -11.3, "mean_absolute_difference_as_percent_of_the_mean_size": 1.3, "mean_absolute_difference_in_changes_between_members_as_percent_of_their_mean_size": 6.4}}}]}